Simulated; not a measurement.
{"material": "Fm-3m NaCl(100) on P-43m Cu₃TaS₄(100)", "family": "junctions of semiconductors and insulators", "design": {"substrate": "Cu3TaS4", "film": "NaCl", "fit": 1}, "method": "One abrupt interface between two stoichiometric slabs in vacuum, at 0 K, with the film strained to the substrate. Indices are on the axes of each space group's standard setting. Each crystal was relaxed beforehand in r²SCAN+rVV10 in VASP. The learned potential PET-MAD ranked its faces and endings, and with D3 chose the arrangement, and but for magnetic metals and some other magnets set the film's thinning and inner displacements and each slab's far face, which DFT holds as they are. r²SCAN+rVV10 in our DFT code (PAW, 480 eV, dipole correction) relaxed up to 6 Å on each side of the interface, and the same atoms of each slab alone, for up to three pairs of endings. The values are those of the pair with the highest work of separation less the cost of its two cuts, which is the potential's less what the bare slabs gain in DFT. That pair's bare substrate is then looked up in a table, made once beforehand, of the slabs that this library's calculations relaxed for the same cut of that face. The lowest in the same cell and on the same k-mesh is taken, unless one on another mesh, or in a smaller cell that tiles this one, is clearly lower. Any with more paired anions is passed over. The table's slab is run as it stands, in this cell and on this k-mesh, and here it's 0.26 J/m² lower than the search's own. So the work of separation, the substrate's bare levels and the dipole are that slab's. The bare film is the search's own, and may not be its lowest. The film is then joined to that slab again, as it is wherever under 0.5 J/m² of work is left. On that build the new cell ends 0.05 J/m² above the first, so the first is reported, with none of its values from that build. The field that carries the joined cell's band edges to the interface is still fitted with the search's own slab. Band edges are those of the unstrained bulk crystals in HSE06, plus any spin–orbit shift, lined up by the atoms' potentials in each slab's middle, and followed to the interface along any field there. The spin–orbit shifts of Cu₃TaS₄ are from r²SCAN in VASP.", "check_against_measurements": {"summary": "The valence offsets were compared with published measurements on 103 pairs, whatever face was measured, and the conduction offsets on 40, many of them derived from measured gaps. They were 0.91 and 0.93 eV off (root mean square). Half of the valence offsets were within 0.38 eV, but 19 missed by over 1 eV, and the worst by 3.9 eV. Sorted afterwards, those with a face that is said to be made neutral by a partly filled plane, or with a warning of a field, did no better than predicting no change, and those with a gap of over 6 eV were about 1.2 eV off. The work and the dipole are unchecked. About a fifth of the library was added after this comparison: most of its magnets, ordered alloys and semimetals, every crystal of over 24 atoms, and those with Pr, Nd or a noble gas.", "properties": {"valence offset": {"bar": "missed, with a mean error in a change of 0.92 eV, against a bar of 0.35 and 1.76 for predicting no change", "least_change_taken_as_resolved": "0.95 eV"}, "conduction offset": {"bar": "missed, with a mean error in a change of 0.70 eV, against a bar of 0.35 and 1.42 for predicting no change", "least_change_taken_as_resolved": "0.95 eV"}}}, "known_limit": "Our DFT code often warns that a k-mesh, which is shifted off Γ, lacks the crystal's symmetry. For 107 bulk crystals with that warning, the HSE06 gaps were within 0.1 eV of VASP's. Its effect on the slabs is untested.", "warnings": ["Nothing tests how far the two crystals would react in time, or whether this interface could be grown. Other faces, endings or oxygen contents can give very different values."], "caution": "Some of these results are doubtful; see the notes after them.", "substrate": {"formula": "Cu3TaS4", "space_group": "P-43m", "lattice_lengths_A": [5.448, 5.448, 5.448], "face": "(100)", "cells_in_the_ending": 2, "outer_planes_before_relaxing": "Cu, S₄ at 1.4 Å, Cu₄Ta₂ at 2.7 Å", "on_the_relaxed_bare_face": "each element's outermost atom lies at a depth of 0.0 Å for S, 1.3 Å for Ta and 1.3 Å for Cu", "hse06_gap_eV": 2.85, "r2scan_rvv10_gap_without_spin_orbit_coupling_eV": 2.06, "spin_orbit_coupling_included": true, "bare_ionisation_energy_eV": 6.71, "bare_electron_affinity_eV": 3.87}, "film": {"formula": "NaCl", "space_group": "Fm-3m", "lattice_lengths_A": [5.551, 5.551, 5.551], "face": "(100)", "cells_in_the_ending": 1, "outer_planes_before_relaxing": "NaCl, NaCl at 2.8 Å", "on_the_relaxed_bare_face": "each element's outermost atom lies at a depth of 0.0 Å for Cl and 0.1 Å for Na", "note": "The lattice lengths are the unstrained crystal's, and the bare levels the strained film's.", "hse06_gap_eV": 6.69, "r2scan_rvv10_gap_without_spin_orbit_coupling_eV": 6.02, "spin_orbit_coupling_included": false, "bare_ionisation_energy_eV": 7.57, "bare_electron_affinity_eV": 0.89}, "fit": "4 cells of NaCl(100) on 2 of Cu₃TaS₄(100), with [01-1] along [011], in 59.4 Å² and 120 atoms; the film is strained by −1.9% and −1.9% in the plane and +0.9% along its normal", "values": {"valence_offset_eV": null, "conduction_offset_eV": null, "work_of_separation_J_per_m2": 0.34, "shortest_distance_across_A": 2.4, "interface_dipole_eV": -1.59, "alignment": null}, "standard_errors": {}, "definitions": {"valence_offset_eV": "The film's valence edge less the substrate's.", "conduction_offset_eV": "The film's conduction edge less the substrate's.", "work_of_separation_J_per_m2": "The energy to part the interface into two relaxed slabs, with the film still strained.", "shortest_distance_across_A": "The shortest distance between an atom of the substrate and one of the film.", "interface_dipole_eV": "How far joining raises the film's levels against the substrate's, from where a common vacuum level puts them."}, "search": ["the learned potential PET-MAD, with D3's dispersion, relaxed 32 placings, and has a work of separation of 0.67 J/m² for this one, against its own bare slabs", "Cu₃TaS₄(100) is made neutral by a partly filled outer plane, and ends, before relaxing and in 2 cells of its face, in Cu, S₄ at 1.4 Å, Cu₄Ta₂ at 2.7 Å", "NaCl ends, before relaxing and in one cell of its face, in NaCl, NaCl at 2.8 Å"], "other_endings": [], "bonding": "shortest distance across 2.40 Å (Cl–Cu, the film's atom first); contacts within 1.17 times their covalent radii and 0.7 Å of both atoms' shortest: Cl–Cu 3.4 per nm² at 2.40–2.41 Å, Na–Cu 3.4 per nm² at 2.82 Å, Na–S 6.7 per nm² at 2.83–3.13 Å", "structure": {"cell_A": [[5.448, 5.448, 0.0], [-5.448, 5.448, 0.0], [0.0, 0.0, 53.76]], "symbols": "Cu S S S S Cu Cu Ta Cu Cu Ta S S S S Cu Cu S S S S Cu Cu Ta Cu Cu Ta S S S S Cu Cu S S S S Cu Cu Ta Cu Cu Ta S S S S Cu Cu S S S S Cu Cu Ta Cu Cu Ta S S S S Cu Na Cl Na Cl Na Cl Na Cl Na Cl Na Cl Na Cl Na Cl Na Cl Na Cl Na Cl Na Cl Na Cl Na Cl Na Cl Na Cl Na Cl Na Cl Na Cl Na Cl Na Cl Na Cl Na Cl Na Cl Na Cl Na Cl Na Cl Na Cl", "substrate_atoms": 64, "positions_from_the_learned_potential_A": [[2.72, 2.73, 6.93], [-1.38, 9.51, 8.09], [1.38, 1.38, 8.1], [-1.34, 4.11, 8.09], [1.34, 6.79, 8.09], [0.0, 8.09, 9.43], [2.64, 5.45, 9.43], [-2.72, 8.17, 9.47], [0.0, 2.8, 9.43], [-2.65, 5.45, 9.43], [-2.72, 2.72, 9.28], [1.39, 4.05, 10.79], [-1.4, 6.84, 10.79], [1.41, 9.48, 10.67], [4.03, 6.86, 10.67], [2.72, 2.72, 12.16], [2.72, 8.17, 12.08], [4.06, 4.06, 13.51], [-4.06, 6.84, 13.51], [-1.39, 4.06, 13.51], [1.39, 6.84, 13.51], [-0.0, 8.17, 14.84], [2.72, 5.45, 14.84], [-2.72, 8.17, 14.84], [0.0, 2.72, 14.84], [-2.72, 5.45, 14.84], [-2.72, 2.72, 14.84], [1.39, 4.06, 16.17], [-1.39, 6.84, 16.17], [1.39, 9.51, 16.17], [4.06, 6.84, 16.17], [-2.72, 8.17, 17.56], [-2.72, 2.72, 17.56], [4.06, 4.06, 18.95], [-4.06, 6.84, 18.95], [-1.39, 4.06, 18.95], [1.39, 6.84, 18.95], [-0.0, 8.17, 20.29], [2.72, 5.45, 20.29], [-2.72, 8.17, 20.29], [0.0, 2.72, 20.29], [-2.72, 5.45, 20.29], [-2.72, 2.72, 20.29], [1.39, 4.06, 21.62], [-1.39, 6.84, 21.62], [1.39, 9.51, 21.62], [4.06, 6.84, 21.62], [-2.72, 8.17, 23.04], [-2.72, 2.73, 22.98], [-1.41, 9.48, 24.43], [-4.03, 6.86, 24.44], [-1.39, 4.05, 24.35], [1.4, 6.85, 24.35], [0.01, 8.14, 25.69], [2.68, 5.46, 25.69], [-2.72, 8.17, 25.82], [-0.0, 2.76, 25.69], [-2.68, 5.44, 25.69], [-2.72, 2.73, 25.68], [1.33, 4.12, 26.99], [-1.32, 6.77, 26.99], [-4.06, 4.07, 27.01], [4.07, 6.83, 27.01], [2.72, 8.17, 28.28], [-1.34, 1.37, 46.71], [1.38, 6.81, 46.83], [1.39, 6.82, 43.99], [-4.07, 4.09, 43.96], [-1.35, 6.81, 41.17], [1.37, 6.81, 41.17], [1.37, 6.81, 38.37], [1.37, 4.09, 38.37], [-1.35, 6.81, 35.56], [1.37, 6.81, 35.56], [1.39, 6.83, 32.78], [-1.32, 6.78, 32.7], [-1.35, 6.81, 29.83], [1.48, 6.92, 29.88], [1.38, 4.09, 46.71], [-1.34, 4.09, 46.83], [-1.34, 4.09, 43.99], [-1.34, 6.81, 43.96], [-4.07, 4.09, 41.17], [-1.35, 4.09, 41.17], [-1.35, 4.09, 38.37], [-1.35, 1.36, 38.37], [-4.07, 4.09, 35.56], [-1.35, 4.09, 35.56], [-1.36, 4.07, 32.78], [-4.08, 4.1, 32.81], [-4.23, 4.25, 30.14], [-1.46, 3.98, 29.87], [-4.07, 4.09, 46.71], [-1.34, 9.54, 46.83], [-1.34, 9.54, 43.99], [-1.34, 1.36, 43.96], [1.37, 4.09, 41.17], [-1.35, 9.54, 41.17], [-1.35, 9.54, 38.37], [-1.35, 6.81, 38.37], [1.37, 4.09, 35.56], [-1.35, 9.54, 35.56], [-1.38, 9.5, 32.77], [1.34, 4.12, 32.7], [1.37, 4.09, 29.83], [-1.39, 9.5, 30.01], [-1.34, 6.81, 46.71], [-4.07, 6.81, 46.83], [-4.06, 6.82, 43.99], [1.38, 4.09, 43.96], [-1.35, 1.36, 41.17], [-4.07, 6.81, 41.17], [-4.07, 6.81, 38.37], [-4.07, 4.09, 38.37], [-1.35, 1.36, 35.56], [-4.07, 6.81, 35.56], [-4.04, 6.85, 32.78], [-1.34, 1.35, 32.8], [-1.19, 1.21, 30.12], [-4.04, 6.85, 30.01]], "relaxed_positions_A": [[2.72, 2.73, 6.93], [-1.38, 9.51, 8.09], [1.38, 1.38, 8.1], [-1.34, 4.11, 8.09], [1.34, 6.79, 8.09], [0.0, 8.09, 9.43], [2.64, 5.45, 9.43], [-2.72, 8.17, 9.47], [0.0, 2.8, 9.43], [-2.65, 5.45, 9.43], [-2.72, 2.72, 9.28], [1.39, 4.05, 10.79], [-1.4, 6.84, 10.79], [1.41, 9.48, 10.67], [4.03, 6.86, 10.67], [2.72, 2.72, 12.16], [2.72, 8.17, 12.08], [4.06, 4.06, 13.51], [-4.06, 6.84, 13.51], [-1.39, 4.06, 13.51], [1.39, 6.84, 13.51], [0.0, 8.17, 14.84], [2.72, 5.45, 14.84], [-2.72, 8.17, 14.84], [0.0, 2.72, 14.84], [-2.72, 5.45, 14.84], [-2.72, 2.72, 14.84], [1.39, 4.06, 16.17], [-1.39, 6.84, 16.17], [1.39, 9.51, 16.17], [4.06, 6.84, 16.17], [-2.72, 8.17, 17.56], [-2.72, 2.72, 17.56], [4.06, 4.06, 18.95], [-4.06, 6.84, 18.95], [-1.39, 4.06, 18.95], [1.39, 6.84, 18.95], [0.0, 8.17, 20.29], [2.72, 5.45, 20.29], [-2.72, 8.17, 20.29], [0.0, 2.72, 20.29], [-2.72, 5.45, 20.29], [-2.72, 2.72, 20.29], [1.39, 4.06, 21.62], [-1.39, 6.84, 21.62], [1.39, 9.51, 21.62], [4.06, 6.84, 21.62], [-2.72, 8.17, 23.04], [-2.72, 2.73, 22.98], [-1.4, 9.49, 24.43], [-4.03, 6.86, 24.43], [-1.39, 4.06, 24.34], [1.4, 6.84, 24.34], [0.01, 8.14, 25.69], [2.69, 5.45, 25.69], [-2.72, 8.17, 25.82], [0.01, 2.77, 25.69], [-2.67, 5.45, 25.69], [-2.72, 2.73, 25.67], [1.34, 4.12, 27.0], [-1.32, 6.78, 27.0], [-4.06, 4.07, 27.02], [4.07, 6.84, 27.01], [2.73, 8.17, 28.3], [-1.34, 1.37, 46.74], [1.38, 6.81, 46.86], [1.39, 6.82, 44.02], [-4.07, 4.09, 43.99], [-1.35, 6.81, 41.2], [1.38, 6.81, 41.2], [1.38, 6.81, 38.4], [1.38, 4.09, 38.4], [-1.35, 6.81, 35.59], [1.38, 6.81, 35.59], [1.39, 6.83, 32.78], [-1.32, 6.79, 32.75], [-1.35, 6.82, 29.83], [1.47, 6.91, 29.91], [1.38, 4.09, 46.74], [-1.34, 4.09, 46.86], [-1.34, 4.1, 44.02], [-1.34, 6.82, 43.99], [-4.07, 4.09, 41.2], [-1.35, 4.09, 41.2], [-1.35, 4.09, 38.4], [-1.35, 1.37, 38.4], [-4.07, 4.09, 35.59], [-1.35, 4.09, 35.59], [-1.36, 4.08, 32.77], [-4.08, 4.1, 32.84], [-4.22, 4.24, 30.14], [-1.45, 3.99, 29.91], [-4.07, 4.09, 46.74], [-1.34, 9.54, 46.86], [-1.34, 9.54, 44.02], [-1.34, 1.37, 43.99], [1.38, 4.09, 41.2], [-1.35, 9.54, 41.2], [-1.35, 9.54, 38.4], [-1.35, 6.81, 38.4], [1.38, 4.09, 35.59], [-1.35, 9.54, 35.59], [-1.38, 9.51, 32.79], [1.35, 4.12, 32.75], [1.38, 4.09, 29.83], [-1.38, 9.5, 30.04], [-1.34, 6.82, 46.74], [-4.07, 6.81, 46.86], [-4.06, 6.82, 44.02], [1.38, 4.09, 43.99], [-1.35, 1.37, 41.2], [-4.07, 6.81, 41.2], [-4.07, 6.81, 38.4], [-4.07, 4.09, 38.4], [-1.35, 1.37, 35.59], [-4.07, 6.81, 35.59], [-4.04, 6.85, 32.79], [-1.34, 1.36, 32.84], [-1.2, 1.22, 30.13], [-4.04, 6.85, 30.04]], "largest_force_eV_per_A": 0.03}, "notes_on_the_results": {"warnings": ["Cu₃TaS₄'s bare levels, and so the dipole, are those of its partly filled plane, and may be far from a real surface's. So may the line-up, where the crystals hardly bond.", "Alone, the slab of Cu₃TaS₄ has rearranged, moving an atom of Cu by 3.9 Å. Its bare levels are that slab's, and the work is measured against it.", "The comparison with measurements had each search's own bare slabs and joined cell, so it doesn't test a work that is found this way."], "why_null": "Values of valence_offset_eV, conduction_offset_eV and alignment that aren't known to be sound are left out."}, "run_times": ["structure search with the learned potential PET-MAD and D3 (120 atoms): 158 s on 16 vCPUs (AMD EPYC).", "r²SCAN+rVV10 potentials and edges of a bulk crystal in our DFT code, 2 runs (2 to 8 atoms): 4 to 9 s each on 16 vCPUs (AMD EPYC).", "HSE06 band edges of a bulk crystal in our DFT code, 2 runs (2 to 8 atoms): 5 to 15 s each on 16 vCPUs (AMD EPYC, Intel Xeon).", "r²SCAN+rVV10 relaxation of a slab in our DFT code, 3 runs (56 to 120 atoms): 16 to 89 s each on 16 vCPUs (AMD EPYC).", "r²SCAN+rVV10 single point of a slab in our DFT code, 3 runs (56 to 120 atoms): 45 to 187 s each on 16 vCPUs (AMD EPYC).", "r²SCAN+rVV10 single point of the table's slab in our DFT code (64 atoms): 142 s on 16 vCPUs (Intel Xeon).", "r²SCAN+rVV10 single point of a slab in our DFT code, 2 runs (120 atoms): 190 to 222 s each on 16 vCPUs (Intel Xeon).", "r²SCAN+rVV10 single point of a slab in our DFT code, 2 runs (56 to 64 atoms): 45 to 88 s each on 8 vCPUs (AMD EPYC, Intel Xeon).", "potentials and band edges of a bulk crystal in our DFT code, in r²SCAN+rVV10, 2 runs (2 to 8 atoms): 4 to 5 s each on 16 vCPUs (Intel Xeon).", "search of a film's placings with the learned potential PET-MAD and D3 (120 atoms): 66 s on 16 vCPUs (Intel Xeon).", "r²SCAN+rVV10 relaxation of a slab in our DFT code (120 atoms): 61 s on 16 vCPUs (AMD EPYC).", "HSE06 band edges of Cu₃TaS₄, at listed points and over the zone, in our DFT code (8 atoms): 20 s on 16 vCPUs (AMD EPYC).", "HSE06 band edges of NaCl, at listed points and over the zone, in our DFT code (2 atoms): 6 s on 16 vCPUs (AMD EPYC)."]}